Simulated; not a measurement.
{"reaction": "CoCp2 + Si(CH3)(OSiH3)3 → Co(CH3)Cp + Si(OSiH3)3(cyclo[CHCHCHCHCH])", "site": "Si(CH3)(OSiH3)3 stands for a methyl. The surface is a low-k SiOCH.", "what": "Exchange. It breaks Co–C and Si–C, and makes Co–C and Si–C.", "abbreviations": {"Cp": "cyclopentadienyl, C5H5"}, "about": "In area-selective deposition, unwanted growth often starts at a few sites or flaws of the surface that should stay bare. This is one first reaction at such a site, of a precursor, a fragment of one, an inhibitor, a co-reactant or a by-product. The second reactant is a small molecule that stands for one site of a surface, and its other groups only cap the bonds that would go on into the solid. It's free in the gas, so it lacks the solid's stiffness, crowding and neighbouring sites, and a cap that bends round and binds can set a value or a trend. Each molecule is taken as a monomer, though some dimerise, as many of Al's do. The entropies and rates are those of two free molecules, so they don't give a chance of sticking to a surface. The reaction was listed by rule, so the same pair may react faster in another way, and its molecules may never have been made. A complex may be held by a cap, and needn't be the lowest. Formulas show which atoms were joined at the start, and no multiple bonds.", "method": {"program": "PySCF 2.15.1, in Gaussian basis sets with density fitting. Elements beyond Kr have scalar-relativistic core potentials, and lighter ones no relativity.", "search": "The learned potential OrbMol-v2 searched each molecule's shapes, conformers and spins. It sought the path from random guesses with the bonds half made, and by drawing the free molecules together, and followed each saddle down on both sides. Isomers of one complex are taken to interconvert freely.", "structures": "The lowest few forms of each molecule and the lowest path's saddles were relaxed in ωB97X-D3(BJ), in def2-TZVP with def2-SVP on C and H. So were that path's intermediates, and the reactants' complex and the deepest one where the potential binds them by over 34 kJ/mol, in one whole spin. That functional also gave the harmonic vibrations (by finite differences), the dipoles, the Mayer bond orders and the Hirshfeld charges, whose free atoms are spherical, spin-restricted Hartree–Fock ones.", "energies": "Single points on those structures in def2-TZVPD, with no counterpoise correction. ωB97M-V is the main method, and each molecule has the spin that is lowest in it. Open shells are unrestricted, and so is a singlet saddle, pair's complex or molecule with a partly filled d shell, where ωB97X-D3(BJ) finds that lower. Those states were tested for stability only in that functional, from which the others start. The d⁰ molecules of Cr, Ru and Os were tested too, unless a doubt says otherwise, but are taken as open shells only where all four functionals prefer that by 8 kJ/mol or more, since exact exchange favours it. Other singlet molecules are restricted and untested. r²SCAN has no exact exchange, and usually puts barriers too low. Spin–orbit coupling is left out, but for the levels of free O, OH and halogen atoms, which are from separate first-order PBE0 runs in our DFT code.", "thermal_terms": "Ideal gases at 1 bar, of rigid rotors with unscaled harmonic vibrations, each in one conformer. The entropy of modes under about 100 cm⁻¹ is damped by Grimme's formula. All the methods share these terms."}, "known_errors": ["Against measurements on small molecules, ωB97M-V missed three of our five marks. Its reaction enthalpies are off by 7 kJ/mol on average (8%) in 27 cases with no transition metal, which passed, and by 20 (24%) in 14 with one, which missed. Its 16 rates of abstraction are off threefold on average, which passed. Its 12 other rates are off twentyfold, and their changes between like cases by 106%, which missed. The worst are its only two of transition metals: Ti(NMe2)4 with NH3 is ten million times too slow, for no known reason, and Fe(CO)4 with H2, which changes spin, 20,000 times too fast. Its 20 activation energies are off by 7 kJ/mol (42%), which missed. In that order CCSD(T), which lacks that Ti case, is off by 6%, 16%, elevenfold, eightfold and 21%. Four more cases have no calculated rate. Nearly all the rates are of silanes and germanes, and none is of Mo, W, Ru, Rh or Ir, nor of an exchange between centres, a silylation, an addition to an oxo or a transfer of O.", "In 47 random cases with a rate, most of them small, a separate search from other random starts gave one over ten times higher in 1 (2%), by 300,000 times, and over ten times lower in 2.", "DFT refines only the potential's lowest saddle for a stage, unless that fails. ", "No site's model was checked against a measurement on a surface. So a small difference between two sites may be chance."], "molecules": {"CoCp2": {"spin": "doublet", "other_spins_over_it_kJ_mol": {"quartet": {"ωB97M-V": 6.2, "PW6B95-D3(BJ)": 14.9, "PBE0-D3(BJ)": 9.6, "r²SCAN-D4": 52.0}}, "reacting_bonds": ["Co–C 2.08 Å, order 0.49; summed over that group's 5 donor atoms, 2.18"], "charges_e": ["Co +0.12"], "dipole_D": 0.0, "symmetry_number": 10}, "Si(CH3)(OSiH3)3": {"spin": "singlet", "reacting_bonds": ["Si–C 1.84 Å, order 1.22"], "charges_e": ["Si +0.57"], "dipole_D": 0.15, "symmetry_number": 3}, "Co(CH3)Cp": {"spin": "quartet", "reacting_bonds": ["Co–C 1.98 Å, order 1.07"], "charges_e": ["Co +0.34"], "dipole_D": 1.37, "symmetry_number": 1}, "Si(OSiH3)3(cyclo[CHCHCHCHCH])": {"spin": "singlet", "reacting_bonds": ["Si–C 1.87 Å, order 0.98"], "charges_e": ["Si +0.56"], "dipole_D": 0.71, "symmetry_number": 1}}, "reaction_enthalpy_at_298_K_kJ_mol": {"ωB97M-V": 159.7, "PW6B95-D3(BJ)": 174.7, "PBE0-D3(BJ)": 156.2, "r²SCAN-D4": 207.2, "range": "51.0 kJ/mol, 29% of their mean size", "signs": "agree"}, "of_which_zero_point_kJ_mol": -3.8, "reaction_entropy_at_298_K_J_mol_K": 37.7, "ωB97M-V_reaction_free_energy_at_1_bar_kJ_mol": {"100 °C": 145.7, "200 °C": 142.1, "300 °C": 138.5, "400 °C": 134.9}, "paths": [{"whole_spin": "doublet", "tries": 248, "path": "The lowest found, which DFT didn't confirm whole, so it has no rate. A lower one may exist.", "stages": [{"no_saddle_in_DFT": "The potential has one between the reactants' complex and the products' complex. Its run crashed, or ran out of time or memory."}], "lowest_complexes_found": [{"what": "the products' complex", "enthalpy_over_the_free_reactants_at_298_K_kJ_mol": {"ωB97M-V": 123.8, "PW6B95-D3(BJ)": 131.9, "PBE0-D3(BJ)": 116.8, "r²SCAN-D4": 106.5, "range": "25.4 kJ/mol, 21% of their mean size", "signs": "agree"}, "entropy_at_298_K_J_mol_K": -187.4, "parting": ["Co–C 2.06 Å, order 0.63; summed over that group's 5 donor atoms, 1.23", "Si–C 5.11 Å, order 0.00"], "forming": ["Co–C 1.95 Å, order 1.06", "Si–C 1.87 Å, order 1.02"], "charge_on_the_first_reactants_atoms_e": 0.12, "spin_on_them": 1.03}]}, {"whole_spin": "quartet", "tries": 248, "path": "The lowest found, which DFT didn't confirm whole, so it has no rate. A lower one may exist.", "stages": [{"saddle_between": "an intermediate that of the reacting bonds has only the old Co–C and the old Si–C and the new Si–C and the products' complex, by descents in DFT", "imaginary_mode_cm-1": "175i", "enthalpy_over_the_free_reactants_at_298_K_kJ_mol": {"ωB97M-V": 193.1, "PW6B95-D3(BJ)": 203.5, "PBE0-D3(BJ)": 194.7, "r²SCAN-D4": 247.8, "range": "54.7 kJ/mol, 26% of their mean size", "signs": "agree"}, "of_which_zero_point_kJ_mol": 2.2, "entropy_at_298_K_J_mol_K": -194.7, "parting": ["Co–C 2.62 Å, order 0.16; summed over that group's 5 donor atoms, 0.32", "Si–C 2.49 Å, order 0.46"], "forming": ["Co–C 2.10 Å, order 0.68", "Si–C 1.91 Å, order 0.92"], "other_bonds_between_the_two": ["Co–Si 2.82 Å, order 0.13", "Co–O 2.14 Å, order 0.25"], "charge_on_the_first_reactants_atoms_e": 0.21, "spin_on_them": 2.87, "structure_Å": "Co 0.00 0.00 0.00; C 1.56 0.32 -1.59; H 2.32 -0.44 -1.78; C 1.67 1.40 -0.67; H 2.53 1.62 -0.04; C 0.47 2.16 -0.73; H 0.25 3.05 -0.15; C -0.39 1.55 -1.69; H -1.39 1.88 -1.96; C 0.29 0.42 -2.22; H -0.10 -0.27 -2.97; C -2.91 0.56 1.70; H -3.83 0.87 1.20; C -2.70 -0.61 2.36; H -3.43 -1.41 2.50; C -1.29 -0.67 2.83; H -1.23 -0.86 3.92; C -0.72 0.66 2.43; H 0.27 1.01 2.70; C -1.67 1.34 1.73; H -1.56 2.34 1.30; C -1.35 -1.61 -0.12; H -2.06 -2.19 0.47; H -2.00 -0.92 -0.69; H -0.89 -2.30 -0.85; Si -0.14 -1.96 2.02; O 1.18 -1.32 1.20; Si 2.74 -1.24 1.76; H 3.54 -0.68 0.65; H 2.84 -0.32 2.92; H 3.26 -2.58 2.10; O -0.60 -3.49 1.69; Si 0.00 -4.89 2.31; H 1.46 -5.00 2.08; H -0.29 -5.00 3.76; H -0.69 -6.00 1.61; O 0.81 -2.30 3.40; Si 0.79 -2.42 5.02; H 1.25 -1.14 5.62; H -0.59 -2.70 5.52; H 1.69 -3.51 5.45"}]}], "doubts": ["Some of these results are doubtful; see the notes after them."], "notes_on_the_results": {"doubts": ["On the potential the quartet saddle's descent towards the reactants stops in a strained form, about 171 kJ/mol over them. The way between the two wasn't sought, so the barrier may be higher.", "In DFT the quartet path stops at an intermediate, and the rest of the way wasn't followed, so a higher saddle may have been missed."]}, "run_times": ["search over shapes, conformers and spins, with the learned potential OrbMol-v2, 3 runs (15 to 21 atoms): 59 to 168 s each on 4 vCPUs (AMD EPYC, Intel Xeon).", "ωB97X-D3(BJ) relaxations and vibrations, and single points in four functionals, in PySCF, 2 runs (15 to 21 atoms): 2,815 to 5,357 s each on 8 vCPUs (AMD EPYC).", "ωB97X-D3(BJ) relaxations and vibrations, and single points in four functionals, in PySCF, 2 runs (20 to 26 atoms): 697 to 2,479 s each on 16 vCPUs (AMD EPYC).", "search over shapes, conformers and spins, with the learned potential OrbMol-v2 (26 atoms): 172 s on 16 vCPUs (AMD EPYC).", "search for a reaction's path, with the learned potential OrbMol-v2, 4 runs (41 atoms): 2,337 to 5,428 s each on 16 vCPUs (AMD EPYC, Intel Xeon).", "a saddle search in PySCF, with no result as it passed its time limit, 2 runs: 60,004 s each on 32 vCPUs (AMD EPYC, Intel Xeon).", "a saddle search in PySCF, with no result as it passed its time limit: 60,004 s on 60 vCPUs (Intel Xeon).", "ωB97X-D3(BJ) relaxation of a complex, its vibrations, and single points in four functionals, in PySCF (41 atoms): 26,576 s on 32 vCPUs (AMD EPYC).", "ωB97X-D3(BJ) saddle search and vibrations, and single points in four functionals, in PySCF (41 atoms): 45,439 s on 60 vCPUs (AMD EPYC)."]}